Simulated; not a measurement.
{"formula": "Y2NiAg", "space_group": "P2_1/m", "property": "orbital make-up of the electronic states", "method": {"name": "r²SCAN, with Löwdin's projections of the states", "program": "our DFT code", "known_error": "In our tests on 61 crystals, our DFT code and VASP agreed within 0.05 eV on a centre and 1 point on a share nine times in ten, but another choice of orbitals often changes a share by 10 to 60% of itself, and typically moves a centre by 0.1 eV, or by 0.3 for an early metal's d and 0.7 for a metal's p."}, "notes": ["Our DFT code projects the states on free atoms' orbitals, made orthogonal by Löwdin's method, and our own script averages over energy, so counts and shares are approximate.", "A shell's centre is the mean energy of the middle 80% of its filled states, over all its element's atoms, and its marks are the means around their 10% and 90% points. Its count includes its share of the bonds, so a formally empty shell has one too.", "Energies are from the Fermi level, and states are counted down to −12 eV, or −17 for Y 4d. A shell may have gaps between its marks, so its centre is a mean and needn't be a level. Weight in a distant band can pull a mark far out, and the centre too.", "Densities of states are of both spins, and are converged to about 5%, except beside narrow peaks and in dips. Those at the Fermi level are averaged over about 0.1 eV, so beside a steep edge they take in its tail.", "The rest of the states lies in shells that aren't named, such as most elements' outer s, or in no orbital, as between the atoms. Most metals' empty p shells aren't projected on, so their neighbours' counts and shares take in part of that weight.", "The d shell of Y is wide enough to take in part of the neighbours' states, so its weight in the filled states and at the Fermi level can be too high."], "values": {"filled_shells": {"Y 4d": {"electrons_per_atom": 2.1, "centre_eV": -1.8, "lower_mark_eV": -4.7, "upper_mark_eV": -0.3}, "Ni 3d": {"electrons_per_atom": 8.9, "centre_eV": -1.69, "lower_mark_eV": -2.1, "upper_mark_eV": -1.2}, "Ag 4d": {"electrons_per_atom": 9.7, "centre_eV": -5.64, "lower_mark_eV": -5.8, "upper_mark_eV": -5.3}}, "states_at_the_fermi_level_per_eV_per_atom": 0.63, "mean_states_per_eV_per_atom_in_ranges_from_the_fermi_level": {"−1.5 to 0 eV": 0.7, "−0.3 to 0 eV": 0.65, "0 to 0.3 eV": 0.78, "0 to 1.5 eV": 0.96}, "shares_at_the_fermi_level_percent": {"Y 4d": 65, "Ni 3d": 10, "Ag 4d": 1, "the rest": 23}, "states_at_the_fermi_level_per_eV_per_atom_of_its_element": {"Y 4d": 0.81, "Ni 3d": 0.26, "Ag 4d": 0.034}}, "structure": {"cell": {"a": 5.617, "b": 4.499, "c": 7.563, "beta": 110.88}, "sites": [["Y", "2e", 0.2352, 0.25, 0.4251], ["Y", "2e", 0.2087, 0.25, 0.9351], ["Ni", "2e", 0.6506, 0.25, 0.7891], ["Ag", "2e", 0.6631, 0.25, 0.2855]], "relaxed_in": "r²SCAN", "starting_structure": "a guess, made by putting other elements into a known structure and scaling its cell"}, "ground_state": {"method": "r²SCAN", "program": "our DFT code", "energy_above_hull_meV_per_atom": 44, "magnetic_order": "none"}, "notes_on_the_results": {"notes": ["Within 1.5 eV of the Fermi level the density of states, per eV and atom and averaged over about 0.1 eV, is highest (2.72) at the lower end of that range. Within 1.5 eV of the Fermi level it is lowest (0.45) at −1.00 eV."]}, "run_times": {"this_property": ["Our DFT code, r²SCAN single point with density of states (8 atoms, 280 k-points, 1,950-point k-mesh for the density of states): 31 s on 16 vCPUs (AMD EPYC)."]}}